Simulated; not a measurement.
{"formula": "K4Cu3O6", "space_group": "C2/m", "property": "magnetic ordering temperature, exchange couplings and magnons", "method": {"name": "r²SCAN linear response, with a classical Monte Carlo", "program": "The DFT code and UppASD 6.0.2"}, "notes": ["These values belong to the calculated collinear order, which may well not be the real one, and another order would have others.", "The spins are turned slightly, with all the electrons free to relax, and the energy is mapped on E = −Σ J e·e over pairs of unit vectors, so a positive J favours parallel spins.", "The model leaves out anisotropy, which can hold a collinear order against a small gain.", "The Curie–Weiss temperature is much rougher than an ordering temperature, and can have the wrong sign where couplings compete.", "A coupling's neighbours are the number of such pairs that an atom of its first site has, on average.", "An element's sites are numbered as they come in the structure.", "The remaining notes are on the crystal's structure and ground state.", "Without a U, r²SCAN can turn an insulating oxide or halide with moments into a metal.", "r²SCAN can give a metal moments that are too large, or that the real one lacks, and can choose the wrong order."], "caution": "Some of these results are doubtful; see the notes after them.", "structure": {"cell": {"a": 8.93, "b": 6.102, "c": 7.859, "beta": 92.85}, "sites": [["K", "4i", 0.3196, 0, 0.6221], ["K", "4i", 0.3511, 0, 0.1087], ["Cu", "2a", 0, 0, 0], ["Cu", "4i", 0.0391, 0, 0.328], ["O", "4h", 0, 0.1999, 0.5], ["O", "8j", 0.0734, 0.2035, 0.1549]], "relaxed_in": "r²SCAN", "starting_structure": "a guess, made by putting other elements into another crystal's structure, and relaxing or resizing it with learned potentials"}, "values": {"curie_temperature_K": null, "mean_field_temperature_K": null, "curie_weiss_temperature_K": 106, "model_keeps_the_order": false, "magnon_bandwidth_meV": null, "mean_spins_with_what_they_induce_μB": {"Cu2": 0.5}, "chief_couplings": [{"pair": "Cu2–Cu2", "distance_Å": 2.83, "neighbours": 1, "J_meV": 19.8}, {"pair": "Cu2–Cu2", "distance_Å": 5.17, "neighbours": 1, "J_meV": 5.2}, {"pair": "Cu2–Cu2", "distance_Å": 6.68, "neighbours": 2, "J_meV": 0.01}, {"pair": "Cu2–Cu2", "distance_Å": 6.72, "neighbours": 2, "J_meV": -0.08}, {"pair": "Cu2–Cu2", "distance_Å": 10.62, "neighbours": 1, "J_meV": 2.0}]}, "ground_state": {"method": "r²SCAN", "program": "dft", "energy_above_hull_meV_per_atom": 0, "magnetic_order": "ferromagnetic"}, "notes_on_the_results": {"notes": ["An oxide or a halide without a gap is often a false metal, whose couplings can be far from the real crystal's.", "In this calculation it is a metal. The moment on O1 (0.12 μB) counts as induced, and not as a spin. Induced moments are by Hirshfeld's partitioning.", "All of one atom's couplings add up to: Cu2 +27.3 meV. The model fades them out between 12 and 24 Å, and each sum is of the faded ones, though the chief couplings are given whole.", "Cooled in UppASD, the model ends in a spiral or canted state, 0.25 meV per spin below this order. That gain is 1.8% of the cooled state's energy. In that state the Cu2–Cu2 pairs at 6.72 Å that are parallel in this order have a mean cosine of −1.00, and the Cu2–Cu2 pairs at 8.00 Å that are parallel in this order have a mean cosine of −1.00.", "In a classical Monte Carlo (UppASD) the cooled state orders at 12 K, against 108 K in mean field. Since that state isn't the collinear order that was calculated, neither of its temperatures is given as a value. In one direction its order has next to no stiffness, since its layers or chains are hardly coupled or since couplings cancel, and a lone layer or chain of such spins never quite orders. So the Monte Carlo's figure is only an estimate: the temperature at which the order spreads across the finite sample that was simulated, or across one of its layers. Whether and where the real crystal orders would depend on its anisotropy and on quantum fluctuations, which are left out.", "The response is on a k-mesh of 405 points, with a smearing of 0.1 eV. The DFT code warned that this smearing is too wide for a gap on that mesh, so the couplings may be far from those at 0 K.", "A metal's distant couplings converge slowly. In our test on 142 metals of up to 16 atoms, by the force theorem, a k-mesh 1.5 times as fine, with the couplings faded out by 36 Å, changed the mean-field temperature by a median 1%. It changed those stiffnesses and magnon speeds that we would give as values by a median 3%, and one in ten by over 14%, and it reversed the order's stability against small turns in 9 of the metals."]}, "run_times": {"this_property": ["r²SCAN single point (13 atoms, 75 k-points, spin-polarised, light settings): 17 s on 4 vCPUs (Intel Xeon).", "r²SCAN single point with exchange couplings (13 atoms, 405 k-points, spin-polarised): 4.4 min on 16 vCPUs (Intel Xeon).", "UppASD, classical Heisenberg Monte Carlo temperature scan with the model's ground state (2 spins and 536 couplings per cell, supercells of some thousands of spins): 9.2 min on 2 vCPUs (AMD EPYC).", "UppASD, classical Heisenberg Monte Carlo temperature scan with the model's ground state, repeated with runs 16 times as long (2 spins and 536 couplings per cell, supercells of some thousands of spins): 50 min on 4 vCPUs (AMD EPYC).", "Together these used 4.8 vCPU-hours."]}}